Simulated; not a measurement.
{"formula": "Ni6AgAl", "space_group": "P4/mmm", "property": "plasma frequency and Fermi velocity", "method": {"name": "r²SCAN", "program": "The DFT code and BoltzTraP2 26.3.1", "known_error": "In our tests on 28 metals, its plasma frequencies missed the measured ones by 13% in the median and were mostly too high, most of all in the magnets Fe and FeSn, at 1.7 and 2.6 times the measured."}, "notes": ["BoltzTraP2 interpolated the bands from 1330 irreducible k-points. The sums over the Fermi surface are at 300 K, without spin–orbit coupling. The plasma frequency is Drude's, unscreened. All electrons are taken to have one mean free path λ, which isn't calculated. Correlations that make electrons heavier are left out.", "These are the figures of the magnetic order that is given, and can change much with that order.", "The remaining notes are on the crystal's structure and ground state.", "r²SCAN can give a metal moments that are too large, or that the real one lacks, and can choose the wrong order."], "structure": {"cell": {"a": 3.591, "c": 7.177}, "sites": [["Ni", "1a", 0, 0, 0], ["Ni", "1b", 0, 0, 0.5], ["Ni", "4i", 0, 0.5, 0.2612], ["Ag", "1c", 0.5, 0.5, 0], ["Al", "1d", 0.5, 0.5, 0.5]], "relaxed_in": "r²SCAN", "starting_structure": "a guess, made by putting other elements into a known structure and scaling its cell"}, "values": {"plasma_frequency_eV": 5.01, "rms_fermi_velocity_1e5_m_per_s": 3.95, "resistivity_times_mean_free_path_1e-16_ohm_m2": 9.5, "lowest_plasma_frequency_eV": 4.84, "highest_plasma_frequency_eV": 5.09, "resistivity_times_mean_free_path_along_best_axis_1e-16_ohm_m2": 9.31, "resistivity_times_mean_free_path_along_worst_axis_1e-16_ohm_m2": 9.89, "spin_polarisation_of_current_percent": 39}, "ground_state": {"method": "r²SCAN", "program": "dft", "energy_above_hull_meV_per_atom": 151, "magnetic_order": "ferromagnetic"}, "notes_on_the_results": {"notes": ["The plasma frequency is 5.09 eV in the ab plane and 4.84 along c, with a root mean square of 5.01.", "The resistivity times λ is 9.31 × 10⁻¹⁶ Ω m² in the ab plane and 9.89 along c, with a harmonic mean of 9.50.", "The mean plasma frequency is 4.18 eV for the majority spin and 2.76 eV for the minority spin, which add in squares. In these sums the two spins have 0.17 and 0.54 states per eV and atom, with root-mean-square velocities of 6.74 and 2.49 × 10⁵ m/s. With one relaxation time, the current's spin polarisation is 39%, in favour of the majority spin."]}, "run_times": {"this_property": ["r²SCAN single point with band energies, 9 runs (8 atoms, 968 k-points, spin-polarised): from 12 s (bands at 90 k-points) to 24 s (bands at 320 k-points) on 16 vCPUs (AMD EPYC), summing to 2.6 min.", "BoltzTraP2, band interpolation and Boltzmann transport, 4 runs (8 atoms): from 21 s (15 bands, 90 irreducible k-points) to 27 s (17 bands, 1,330 irreducible k-points) on 4 vCPUs (AMD EPYC), summing to 91 s.", "Together these used 48 vCPU-minutes."]}}